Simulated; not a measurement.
{"film": "amorphous In–Sn oxide (In:Sn = 5:1)", "defect": "one H in an oxygen vacancy", "series": "Single H atoms in oxygen vacancies in amorphous In–Sn oxide (In:Sn = 5:1), from site to site", "method": "Plane-wave PAW DFT in our DFT code, at the one k-point (¼, ¼, ¼) and at the film's own fixed lattice. r²SCAN found the structures, with the middle of a smooth cutoff at 330 eV in the searches and then at 540 eV. HSE06, DD-PBE0 and HISS are single points at those structures, at 510 eV. DD-PBE0 has 1/ε∞ = 0.242 of exact exchange, by the film's calculated ε∞, and HISS is a double range-separated hybrid. An even number of electrons was relaxed without spin, and then tested for a lower magnetic state in r²SCAN, but in the hybrids only at saddles with a narrow gap. \"HSE06, relaxed\" is no single point, but has each structure converged again in HSE06. At each charge DFT relaxed starting structures about the site, and for a full shell that stayed there a learned potential proposed more. The lowest form at the site was taken, which needn't be the lowest in the cell. Where hops were searched, it then settled, step by step, into any lower minimum that it reaches with its electrons kept, either over less than 0.2 eV or, if that minimum is no hop away, by a way no higher than its lowest hop. Values are for the settled form unless they say otherwise. Only forms with the H on metal were searched, and a hydroxyl beside trapped electrons may lie lower, as one did by 1.1 eV in r²SCAN in a cell of amorphous SnO₂. Further electrons count as the defect's if a metal within 4.2 Å of the H has a good share of them, so their trap may be a new bond beside it. Some starts at −1 moved metals, an O or the H by 1 to 3 Å to make room for one, and how fast such a form arises is unknown. The learned potential followed up only the first round of those starts, and only where that gave a new or lower form. A hop moves an O or H by over 1.5 Å to another site, or changes what an H is bonded to. It keeps any trapped electrons at every minimum and saddle on its way, and in r²SCAN has a barrier back of at least 0.15 eV. Its barrier is r²SCAN's highest saddle over the start, with no zero-point energy or correction for images. Where it has several, those within 0.1 eV of that one were tested too, and some lower ones, as where its prefactor is large. Its rate adds the waiting time over any of them that lengthens the wait by a quarter or more in some method. An untested one may still be the slowest. A rate is along that one way, and counts no time in any minimum but the start. A hop's end may fall further. A single hop may be undone, so these aren't the activation energies of diffusion. Climbing-image nudged elastic bands (NEBs) ran towards the likeliest neighbouring minima. A saddle was sought at each hump, and any that converged was relaxed down both sides, until saddles, or NEBs with no hump, joined the two ends, or a few rounds had run. The lowest hops found are given, with each sort of end in turn. Rates are from harmonic transition-state theory with quantum modes and no thermal expansion, times Skodje and Truhlar's tunnelling factor for a parabolic barrier. A prefactor is one saddle's rate divided by exp(−barrier/kT), so it includes the zero-point energy, which the barrier leaves out. Every method's rate has r²SCAN's prefactor, in which any other mode within 15 cm⁻¹ of zero counts as 15. The modes are the whole cell's, at the lower cutoff. Structures and charges are r²SCAN's. A metal counts as bonded to O and to H within 2.65 and 2.45 Å for In and 2.6 and 2.35 Å for Sn. A bond to O is broken or made if it passes that by 0.15 Å on both sides. Coordinates are in Å from the O, the vacant site, the H or the middle of two H.", "film's_making": "The film is modelled by 6 cubic and periodic cells of 155 atoms, with no surface and no hydrogen of their own. They're fully oxidised (In at +3, Sn at +4), so no cation dopes them, and they have no carriers. A learned potential cooled each from a melt, at 30 K/ps from 1,900 to 700 K, at no pressure. Its cations began mixed at random, and cells so small can't show whether they would separate. 3 more of this film's cells were dropped for beginning to crystallise. r²SCAN relaxed the cells to zero pressure, though a cube keeps a shear stress, mostly of 1 to 2 GPa, and aged them: it put a vacancy (neutral, and +2) or a proton at each O, or a hydride beside each metal atom, relaxed, undid that and relaxed again, and kept forms that were over 0.04 eV lower with no O–O or metal–metal bond. A wider search can still find lower ones. A sputtered or ALD film isn't made so, and its structure may differ.", "known_errors": "A random sample of defects was repeated, across some tens of amorphous oxides of In or Sn with various other cations. At the same structures, 55 r²SCAN barriers differed in VASP by 0.04 eV (root mean square; 5% of their mean). Against the RPA at the same structures, 227 barriers differed by 14% of their mean in r²SCAN, 8% in HSE06, 7% in DD-PBE0 and 18% in HISS (root mean squares). On average r²SCAN's were 7% lower, and HISS's 7% higher. The following tests are of the same methods in amorphous In–Ga–Zn oxides, and not in this film. At 34 sites r²SCAN's search was repeated with twice the effort and another seed. Of their 50 lowest barriers, 37 stayed within 0.05 eV. The rest moved by a median of 24%, and three several-fold, mostly as the defect began in another form. At the full cutoff and with opposite finite differences, 12 hops' r²SCAN prefactors moved by 0.08 of a decade (root mean square; 20%), but the harmonic approximation itself wasn't tested. Converged again in cells eight times as large, in r²SCAN at the lower cutoff, 61 barriers moved by 0.10 eV (root mean square; 12% of their mean), and most where the defect rearranges the film widely. Nine more had saddles whose filled level lay over r²SCAN's conduction edge or within 0.3 eV of it, and at least four of those ionised. Even with their electrons kept at the defect, the nine fell by 25% on average (17% in HSE06 at those structures), and two by over 75%.", "lab_check": "Nothing that this method gives for defects in this film has been checked against measurements. Against six measured amorphous oxides with Sn or Mg, HSE06's gaps were on average 31% too narrow, and HISS's and DD-PBE0's 12 and 15% off (root mean squares). What follows is of the same method in oxides of In, Ga and Zn alone. We found no measured barrier or rate that is known to be this defect's, so these values are unchecked. Models of films' anneals and transistors' drift that were built on like calculations have missed their tests against measurements.", "cell": {"atoms": "In50 Sn10 O95", "side_Å": 12.69, "film's_density_g/cm³": 6.92}, "site": "cell 3, site 132 (In4), an O that was chosen at random, apart from its cell's others", "charges": [{"charge": "+1", "start": {"vacant_O_site_in_the_perfect_film": {"its_metals_(and_how_many_O_each_has)": "In at 2.19 Å (5 O), In at 2.22 Å (6 O), In at 2.25 Å (5 O), In at 2.37 Å (6 O)", "Bader_charge_e": -1.28, "electron's_potential_energy_over_the_mean_at_O_eV": -0.07}, "hydrogen_is": "H on metal", "hydrogen": [{"nearest_O_Å": 2.604, "its_metals": "In at 1.84 Å (4 O), In at 2.27 Å (5 O)", "Bader_charge_e": -0.44}]}, "search": "59 relaxations at neighbouring places, 10 NEBs and 11 saddles", "ionising": "It can give electrons to the conduction band, as it becomes a hydroxyl. In r²SCAN the lowest such way found has its top 0.88 eV over the start. That is only an upper bound, and has no rate, since the band lies well over its true edge at this k-point. That way is lower than any hop that was found at this charge, so in r²SCAN it would probably ionise first.", "hops": [{"hop": "from H on metal to a hydroxyl", "saddles_on_the_way": 1, "H_moves_Å": [2.19], "film's_change": {"furthest_move": "O by 0.51 Å", "move_over_0.5_Å": "1 O", "bonds_broken": "2 In–O", "bonds_made": "3 In–O"}, "saddle": {"its_unstable_mode_moves_most": "H", "hydrogen": [{"nearest_O_Å": 1.584, "its_metals": "In at 1.73 Å (3 O), In at 2.45 Å (5 O)", "Bader_charge_e": -0.08}], "atoms_within_3.5_Å_of_the_moving_H_xyz": "H 0.00 0.00 0.00; O -0.45 0.44 1.45; In -0.95 -0.21 -1.43; O 1.42 -1.69 1.03; In 1.73 0.23 1.71; O -2.64 0.93 -0.75; In 1.63 -2.29 -0.91; O 1.41 2.41 1.25; In -1.98 -0.76 2.26; In -0.84 2.53 1.78; O -0.24 -3.09 -1.40; O -0.65 0.21 -3.40", "imaginary_wavenumber_cm⁻¹": 918}, "end": {"hydrogen_is": "a hydroxyl", "hydrogen": [{"nearest_O_Å": 0.977, "next_O_Å": 2.42, "between_those_O_Å": 3.02, "nearest_O's_metals": "In at 2.17 Å (5 O), In at 2.24 Å (6 O), In at 2.40 Å (5 O)", "Bader_charge_e": 0.5}], "trapped_electrons": {"of_the_highest_filled_level": "In with 3 O has 26% (and gains 0.89 e)"}}, "end_over_the_start_eV": {"r²SCAN": 0.0, "HSE06": -0.09, "DD-PBE0": -0.08, "HISS": -0.04, "HSE06, relaxed": -0.1}, "barrier_eV": {"r²SCAN": 1.01, "HSE06": 0.99, "DD-PBE0": 0.99, "HISS": 1.04, "HSE06, relaxed": 0.97}, "barrier's_range_across_methods": {"eV": 0.07, "percent_of_their_mean": 7}, "zero-point_change_eV": -0.03, "rates": {"100 °C": {"prefactor_THz": 150.0, "log10_of_the_rate_per_second": {"r²SCAN": 0.6, "HSE06": 0.8, "DD-PBE0": 0.8, "HISS": 0.1, "HSE06, relaxed": 1.1}, "range_in_decades": 1.0, "H's_rate_over_D's": 1.9}, "250 °C": {"prefactor_THz": 110.0, "log10_of_the_rate_per_second": {"r²SCAN": 4.4, "HSE06": 4.5, "DD-PBE0": 4.5, "HISS": 4.0, "HSE06, relaxed": 4.7}, "range_in_decades": 0.7, "H's_rate_over_D's": 1.6}, "400 °C": {"prefactor_THz": 99.0, "log10_of_the_rate_per_second": {"r²SCAN": 6.5, "HSE06": 6.6, "DD-PBE0": 6.6, "HISS": 6.2, "HSE06, relaxed": 6.7}, "range_in_decades": 0.6, "H's_rate_over_D's": 1.5}}}, {"hop": "H moves among the metals", "saddles_on_the_way": 1, "H_moves_Å": [3.93], "film's_change": {"furthest_move": "O by 0.36 Å"}, "saddle": {"its_unstable_mode_moves_most": "H", "hydrogen": [{"nearest_O_Å": 1.986, "its_metals": "In at 1.70 Å (4 O)", "Bader_charge_e": -0.24}], "atoms_within_3.5_Å_of_the_moving_H_xyz": "H 0.00 0.00 0.00; In 1.36 -0.90 0.48; O -1.83 -0.07 -0.76; O 0.54 2.15 -0.38; In -1.54 1.96 0.13; O 0.50 -2.51 -0.58; O 1.41 0.30 2.38; O -1.99 -0.15 2.23; Sn 1.26 2.41 1.50; In -2.72 -1.37 0.61; O -0.65 2.41 2.06; O 3.35 -0.16 0.24; In -1.98 -0.48 -2.75", "imaginary_wavenumber_cm⁻¹": 237}, "end": {"hydrogen_is": "H on metal", "hydrogen": [{"nearest_O_Å": 2.403, "its_metals": "In at 1.80 Å (4 O), In at 2.40 Å (6 O)", "Bader_charge_e": -0.38}]}, "end_over_the_start_eV": {"r²SCAN": 1.62, "HSE06": 1.67, "DD-PBE0": 1.66, "HISS": 1.8, "HSE06, relaxed": 1.64}, "barrier_eV": {"r²SCAN": 1.95, "HSE06": 1.93, "DD-PBE0": 1.93, "HISS": 1.95, "HSE06, relaxed": 1.88}, "barrier's_range_across_methods": {"eV": 0.07, "percent_of_their_mean": 4}, "zero-point_change_eV": 0.0, "rates": {"100 °C": {"prefactor_THz": 66.0, "log10_of_the_rate_per_second": {"r²SCAN": -12.6, "HSE06": -12.2, "DD-PBE0": -12.2, "HISS": -12.5, "HSE06, relaxed": -11.6}, "range_in_decades": 1.0, "H's_rate_over_D's": 1.2}, "250 °C": {"prefactor_THz": 78.0, "log10_of_the_rate_per_second": {"r²SCAN": -4.9, "HSE06": -4.7, "DD-PBE0": -4.7, "HISS": -4.9, "HSE06, relaxed": -4.2}, "range_in_decades": 0.7, "H's_rate_over_D's": 1.2}, "400 °C": {"prefactor_THz": 85.0, "log10_of_the_rate_per_second": {"r²SCAN": -0.7, "HSE06": -0.5, "DD-PBE0": -0.5, "HISS": -0.7, "HSE06, relaxed": -0.1}, "range_in_decades": 0.6, "H's_rate_over_D's": 1.2}}}], "notes": ["It also shifts to and from a neighbouring place, over less than 0.2 eV and with too low a barrier back to count as a hop."]}], "note_on_the_runs": "A run of rough relaxations has up to four, with the time of all and the steps of the longest.", "run_times": ["rough r²SCAN relaxations of a search, in our DFT code, 18 runs (155 atoms): 423 to 2,139 s each on 4 vCPUs (AMD EPYC, Intel Xeon).", "rough r²SCAN bands, with their saddles and descents, in our DFT code, 10 runs (155 atoms): 210 to 3,121 s each on 4 vCPUs (AMD EPYC, Intel Xeon).", "r²SCAN saddle search and single point, in our DFT code, 3 runs (155 atoms): 279 to 682 s each on 8 vCPUs (AMD EPYC, AMD EPYC 9755, Intel Xeon).", "single points in HSE06, DD-PBE0, HISS, with the search for lower states, in our DFT code, 4 runs (155 atoms): 42 to 123 s each on one H100.", "HSE06 saddle search and single point, in our DFT code, 2 runs (155 atoms): 32 to 36 s each on one H100.", "r²SCAN relaxation and single point, in our DFT code, 2 runs (155 atoms): 190 to 610 s each on 8 vCPUs (AMD EPYC, Intel Xeon).", "HSE06 relaxation and single point, in our DFT code, 2 runs (155 atoms): 25 s each on one H100.", "the whole cell's rough r²SCAN force constants, by finite differences, in our DFT code, 3 runs (155 atoms): 138 to 240 s each on one H100."]}